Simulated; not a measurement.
{"reaction": "TiBr4 + SiCl4 → TiBr3Cl + SiBrCl3", "what": "Exchange of ligands in the gas: Br on Ti changes places with Cl on the Si of SiCl4.", "about": "One reaction of two uncharged molecules in the gas. The first is a precursor for atomic layer or chemical vapour deposition, a fragment of one or the product of its earlier exchanges, and the other a co-reactant, etchant, by-product or radical that it may meet. Such reactions run where doses overlap, and are only analogues of those on a surface. The reaction was listed by rule, so the same pair may react faster in another way, and its molecules may never have been made. Each is taken as a monomer, though some, such as BH3 and many of Al's, dimerise. Formulas show which atoms are joined, and no multiple bonds.", "method": {"program": "PySCF 2.15.1, in Gaussian basis sets with density fitting. Elements beyond Kr have scalar-relativistic core potentials, and lighter ones no relativity.", "search": "The learned potential OrbMol-v2 searched each molecule's shapes, conformers and spins. It sought the path from random guesses with the bonds half made, and by drawing the free molecules together, and followed each saddle down on both sides. Isomers of one complex are taken to interconvert freely.", "structures": "The lowest few forms of each molecule and the lowest path's saddles were relaxed in ωB97X-D3(BJ), in def2-TZVP with def2-SVP on C and H. So were that path's intermediates, and the reactants' complex and the deepest one where the potential binds them by over 34 kJ/mol, in one whole spin. That functional also gave the harmonic vibrations (by finite differences), the dipoles, the Mayer bond orders and the Hirshfeld charges, whose free atoms are spherical, spin-restricted Hartree–Fock ones.", "energies": "Single points on those structures in def2-TZVPD, with no counterpoise correction. ωB97M-V is the main method, and each molecule has the spin that is lowest in it. Open shells are unrestricted, and so is a singlet saddle, pair's complex or molecule with a partly filled d shell, where ωB97X-D3(BJ) finds that lower. Those states were tested for stability only in that functional, from which the others start. The d⁰ molecules of Cr, Ru and Os were tested too, unless a doubt says otherwise, but are taken as open shells only where all four functionals prefer that by 8 kJ/mol or more, since exact exchange favours it. Other singlet molecules are restricted and untested. r²SCAN has no exact exchange, and usually puts barriers too low. Spin–orbit coupling is left out, but for the levels of free O, OH and halogen atoms, which are from separate first-order PBE0 runs in our DFT code.", "CCSD(T)": "On restricted Hartree–Fock orbitals with a frozen core, in def2-TZVPP, plus MP2's change on going to def2-QZVPP. It isn't extrapolated to a complete basis. Transition metals' outer s and p shells, and the d shells of Ga to Br and In to I, are correlated in these valence bases with no counterpoise correction, which overbinds their saddles and complexes (by up to 26 kJ/mol, or 39%, in a few tests in MP2).", "thermal_terms": "Ideal gases at 1 bar, of rigid rotors with unscaled harmonic vibrations, each in one conformer. The entropy of modes under about 100 cm⁻¹ is damped by Grimme's formula. All the methods share these terms.", "rates": "Transition-state theory from the free reactants over each saddle, with Eckart's tunnelling. That is in series with their meeting, as hard spheres 5 Å across, and with the products' parting, by detailed balance with such a meeting (or for a single product, with its falling apart at kT/h). They're forward rates, in the limit of high pressure, with any complex in a steady state. An error of 10 kJ/mol changes one eightfold at 300 °C. The shared entropies' error can be tenfold too, and isn't in the spread."}, "known_errors": ["Against measurements on small molecules, ωB97M-V missed three of our five marks. Its reaction enthalpies are off by 7 kJ/mol on average (8%) in 27 cases with no transition metal, which passed, and by 20 (24%) in 14 with one, which missed. Its 16 rates of abstraction are off threefold on average, which passed. Its 12 other rates are off twentyfold, and their changes between like cases by 106%, which missed. The worst are its only two of transition metals: Ti(NMe2)4 with NH3 is ten million times too slow, for no known reason, and Fe(CO)4 with H2, which changes spin, 20,000 times too fast. Its 20 activation energies are off by 7 kJ/mol (42%), which missed. In that order CCSD(T), which lacks that Ti case, is off by 6%, 16%, elevenfold, eightfold and 21%. Four more cases have no calculated rate. Nearly all the rates are of silanes and germanes, and none is of Mo, W, Ru, Rh or Ir, nor of an exchange between centres, a silylation, an addition to an oxo or a transfer of O.", "In 47 random cases with a rate, most of them small, a separate search from other random starts gave one over ten times higher in 1 (2%), by 300,000 times, and over ten times lower in 2.", "DFT refines only the potential's lowest saddle for a stage, unless that fails. "], "molecules": {"TiBr4": {"spin": "singlet", "reacting_bonds": ["Ti–Br 2.30 Å, order 1.24"], "dipole_D": 0.0, "symmetry_number": 12}, "SiCl4": {"spin": "singlet", "reacting_bonds": ["Si–Cl 2.02 Å, order 1.25"], "charges_e": ["Si +0.34"], "dipole_D": 0.01, "symmetry_number": 12}, "TiBr3Cl": {"spin": "singlet", "reacting_bonds": ["Ti–Cl 2.15 Å, order 1.23"], "dipole_D": 0.17, "symmetry_number": 3}, "SiBrCl3": {"spin": "singlet", "reacting_bonds": ["Si–Br 2.18 Å, order 1.25"], "charges_e": ["Si +0.32"], "dipole_D": 0.09, "symmetry_number": 3}}, "reaction_enthalpy_at_298_K_kJ_mol": {"ωB97M-V": 6.5, "PW6B95-D3(BJ)": 8.2, "PBE0-D3(BJ)": 6.8, "r²SCAN-D4": 7.8, "CCSD(T)": 10.0, "range": "3.5 kJ/mol, of values near zero", "signs": "agree"}, "of_which_zero_point_kJ_mol": -0.3, "reaction_entropy_at_298_K_J_mol_K": 26.3, "ωB97M-V_reaction_free_energy_at_1_bar_kJ_mol": {"100 °C": -3.5, "200 °C": -6.3, "300 °C": -9.2, "400 °C": -12.1}, "paths": [{"whole_spin": "singlet", "tries": 192, "path": "The lowest found. A lower one may exist.", "stages": [{"saddle_between": "the reactants' complex and the products' complex, by descents in DFT", "imaginary_mode_cm-1": "63i", "enthalpy_over_the_free_reactants_at_298_K_kJ_mol": {"ωB97M-V": 126.6, "PW6B95-D3(BJ)": 113.1, "PBE0-D3(BJ)": 113.6, "r²SCAN-D4": 125.1, "range": "13.5 kJ/mol, 11% of their mean size", "signs": "agree"}, "of_which_zero_point_kJ_mol": 1.5, "entropy_at_298_K_J_mol_K": -165.8, "parting": ["Ti–Br 2.53 Å, order 0.71", "Si–Cl 2.28 Å, order 0.72"], "forming": ["Ti–Cl 2.44 Å, order 0.63", "Si–Br 2.46 Å, order 0.70"], "charge_on_the_first_reactants_atoms_e": 0.06, "structure_Å": "Ti 0.00 0.00 0.00; Br -0.92 1.14 1.81; Br -1.64 1.31 -1.42; Br 0.29 -2.09 0.97; Br 2.05 0.95 -0.28; Cl -2.52 1.47 -4.37; Si -0.97 0.36 -3.58; Cl -0.15 -1.20 -2.12; Cl 0.74 1.40 -3.89; Cl -1.09 -1.18 -4.95"}]}], "rates": {"°C": [100, 200, 300, 400], "log10_rate_constant_cm3_per_molecule_and_s": {"ωB97M-V": [-32.9, -29.0, -26.4, -24.6], "PW6B95-D3(BJ)": [-31.0, -27.5, -25.2, -23.6], "PBE0-D3(BJ)": [-31.1, -27.6, -25.3, -23.6], "r²SCAN-D4": [-32.7, -28.8, -26.3, -24.5], "range": [1.9, 1.5, 1.2, 1.0]}, "ωB97M-V_log10_chance_per_collision": [-23.2, -19.4, -16.8, -15.1], "ωB97M-V_limited_at_300_°C_by": "a saddle", "ωB97M-V_tunnelling_factor_at_the_highest_saddle": [1.0, 1.0, 1.0, 1.0]}, "run_times": ["search over shapes, conformers and spins, with the learned potential OrbMol-v2, 4 runs (5 atoms): 10 to 21 s each on 4 vCPUs (AMD EPYC, Intel Xeon).", "ωB97X-D3(BJ) relaxations and vibrations, and single points in four functionals, in PySCF, 4 runs (5 atoms): 105 to 581 s each on 8 vCPUs (AMD EPYC).", "search for a reaction's path, with the learned potential OrbMol-v2, 2 runs (10 atoms): 231 to 381 s each on 16 vCPUs (AMD EPYC).", "ωB97X-D3(BJ) saddle search and vibrations, and single points in four functionals, in PySCF (10 atoms): 9,033 s on 16 vCPUs (AMD EPYC).", "CCSD(T) in a triple-zeta basis, and MP2 in that and a quadruple-zeta one, in PySCF, 2 runs (5 atoms): 843 to 996 s each on 16 vCPUs (AMD EPYC, Intel Xeon).", "CCSD(T) in a triple-zeta basis, and MP2 in that and a quadruple-zeta one, in PySCF, 2 runs (5 atoms): 164 to 267 s each on 8 vCPUs (AMD EPYC)."]}